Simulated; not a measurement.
{"formula": "CsVAt3", "space_group": "P6_3/mmc", "property": "refractive index and optical absorption", "method": {"name": "r²SCAN+rVV10 by independent particles, moved to HSE06's gap, without excitons, local fields, phonons or spin–orbit coupling", "program": "dft", "known_error": "We have no test on magnets, and in our tests on 54 other crystals with direct gaps over 1.2 eV, it missed the refractive index measured below the gap by 3% on average."}, "notes": ["In a magnet one shift for all transitions is crude, and those within an ion's own shell, which colour many such crystals, are missing. If p, d or f levels of At form a band edge, spin–orbit coupling mixes them, which can brighten a weak or forbidden transition, though not one that parity forbids, and can shrink the spread between polarisations.", "Spin–orbit coupling, which is left out, narrows the band gap by an estimated 0.15 eV, and may move the onsets by as much.", "The onsets share the error of HSE06's gap. In our tests on 44 magnetic insulators of 3d metals, HSE06 missed the measured gap, mostly an edge of absorption, by 0.7 eV on average, and was usually too wide.", "The remaining notes are on the crystal's structure and ground state.", "Nearly all the compounds of At from which the hull is built are copies of like elements' compounds, so a missing competing phase is likelier than usual.", "Spin–orbit coupling, left out unless a result names it, is strong in At. In our r²SCAN tests it raised four astatides' formation energies by 0.2 eV per At atom, lowered KAtF₄'s by as much, and narrowed the astatides' gaps by up to 0.9 eV.", "Without a U, the gap in r²SCAN+rVV10 of a compound with moments on an open d shell can be several times too narrow.", "With spin–orbit coupling a gap in r²SCAN+rVV10 is usually too narrow, so it needn't be nearer the real one than the gap without.", "r²SCAN+rVV10 can choose the wrong magnetic order, or give one to a crystal that really has none."], "caution": "Some of these results are doubtful; see the notes after them.", "structure": {"cell": {"a": 8.302, "c": 6.888}, "sites": [["Cs", "2c", "1/3", "2/3", 0.25], ["V", "2a", 0, 0, 0], ["At", "6h", 0.8343, 0.6686, 0.25]], "relaxed_in": "r²SCAN+rVV10", "starting_structure": "a guess, made by putting other elements into another crystal's structure, with its cell estimated from like compounds, by learned potentials and a fit to DFT's volumes"}, "values": {"refractive_index_at_long_wavelengths": 2.06, "electronic_permittivity": 4.26, "refractive_index_at_589_nm": 2.13, "refractive_index_at_589_nm_by_polarisation": {"across c": 2.12, "along c": 2.15}, "birefringence_at_long_wavelengths": 0.026, "birefringence_at_589_nm": 0.031, "abbe_number": 21, "onset_of_direct_absorption_at_1_per_μm_eV": 3.61, "onset_above_band_gap_eV": 0.16, "onset_of_direct_absorption_at_10_per_μm_eV": 4.58, "direct_absorption_at_589_nm_per_μm": 0, "efficiency_of_an_ideal_solar_cell_0.5_μm_thick_by_direct_absorption_percent": 0.9}, "ground_state": {"method": "r²SCAN+rVV10", "program": "dft", "energy_above_hull_meV_per_atom": 0, "magnetic_order": "antiferromagnetic"}, "notes_on_the_results": {"notes": ["Every transition is moved up by 1.46 eV, which makes the least direct gap 3.52 eV, as in HSE06. The band gap in HSE06 is 3.46 eV, and without phonons nothing is absorbed between the two.", "The transition across r²SCAN+rVV10's least direct gap is forbidden or nearly so: its Kane energy 2|p|²/m is under 0.01 eV. The first transition at that point whose mean Kane energy is 1 eV or more lies 1.64 eV higher.", "Some polarisation reaches 1 per μm at 3.56 eV, and at 3.66 eV all of them do, a spread of 0.10 eV. By axis, it is first reached at 3.57 eV across c and 3.66 eV along c.", "Up to 11 eV, the mean ε₂, smoothed by 0.1 eV, has 5 peaks, of which the lowest in energy and the most prominent are 0.54 at 3.8 eV, 3.1 at 4.9 eV, 6.1 at 6.5 eV and 6.4 at 8.0 eV.", "The order of its spins splits polarisations that the given structure makes alike, so the spread of the onsets is unsure, and the birefringence may owe something to that order.", "The remaining notes are on the crystal's structure and ground state.", "The ground state's band edges weren't searched for again with spin–orbit coupling, so its gap with that may be too wide."]}, "run_times": {"this_property": ["HSE06 single point with band energies (20 atoms, 12 k-points, bands at 9 k-points, spin-polarised): 5.1 min on 32 vCPUs (Intel Xeon).", "r²SCAN+rVV10 single point with independent-particle optics, 2 runs (20 atoms, 48 k-points, spin-polarised): 2.2 min (1 k-point for the optics, 64 empty bands) and 2.0 h (156 empty bands, k·p interpolation between the k-points) on 16 vCPUs (Intel Xeon).", "Together these used 35 vCPU-hours."]}}